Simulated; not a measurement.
{"property": "energy of slip along a plane", "host": "Ge", "host_structure": "diamond-cubic", "slip": "slip by 1/6[1 1 -2] on (1 1 1), in the glide set", "condition": "+3% of normal strain", "series": ["The slip by 1/6[1 1 -2] on (1 1 1), in the glide set in diamond-cubic Ge, by normal strain"], "definition": "It's the generalised stacking-fault energy: the excess over the perfect crystal, for each unit of area, as the crystal above a plane slips on that below. Its highest value is the unstable fault energy, and isn't a dislocation's Peierls barrier. On the straight path the atoms and the cell relax only along the normal. No atom relaxes along the vector, and the plane keeps its smallest cell, so a lower route may exist. The strain lies along the normal, with the plane's lattice held. Every functional's energy is at r²SCAN's constant normal stress, and counts the work done against that, which is most of the strain's effect, so their agreement on it says little.", "method": "r²SCAN, with plane waves and PAW, in a leaning periodic cell of 14 atoms with no vacuum, and one slip plane in its 24 Å. The learned potential PET-MAD mapped 99 shifts, up to 0.8 Å to either side of the straight path, in the unstrained neutral crystal. It found no route over 4% lower, and r²SCAN's top fell by under 2% when it was shaken and freed sideways. The plane waves faded out smoothly about a cutoff of 360 eV, with Gaussian smearing of 0.05 eV, and energies are taken to zero width. It was relaxed on 7×7×2 (generalised) k-points, and its energy is on 12×12×3 (generalised). The DFT code's search for lower electronic states ran on each final structure, and included magnetic ones. HSE06, PBEsol and LDA repeated the highest points and the end as single points on r²SCAN's structures, at 300, 300 and 300 eV. The structures were scaled by 1.000 for PBEsol and 0.991 for LDA, which brings the pure host to that functional's own volume. HSE06 took the coarser mesh, and its energies add r²SCAN's change from that to the finer one. There is no spin–orbit coupling, and no vibration or temperature. Neighbours are listed out to 3.00 Å, or to 1.22 times the nearest one's distance if that is more.", "known_errors": "The energy of slip hasn't been checked against measurements. Cells half as long again moved six curves' tops by 0.3% on average. A search on a wider grid, with about four times the points, found no lower unbroken path for any of 20 curves drawn at random. The effect of strain or of carriers hasn't been checked against measurements.", "doubts": ["Some of these results are doubtful; see the notes after them."], "geometry_r2SCAN": {"vector_in_the_printed_cells_ang": [2.007, 1.159, 0.0], "its_length_ang": 2.318, "gap_between_the_atomic_planes_ang": 0.865}, "straight_path": {"highest_energy_mJ_per_m2": {"r2SCAN": 1497, "HSE06": 1570, "PBEsol": 1298, "LDA": 1364}, "agreement": "The methods agree on the sign. They span 272, or 19% of their mean size.", "its_share_of_the_vector": 0.5, "steepest_slope_r2SCAN_GPa": 20.42, "curve_r2SCAN": {"share_of_the_vector": [0.1, 0.2, 0.3, 0.4, 0.5, 0.6, 0.7, 0.8, 0.9, 1.0], "energy_mJ_per_m2": [246, 706, 1118, 1387, 1497, 1420, 1161, 762, 307, 62.8], "restoring_stress_GPa": [18.16, 19.75, 14.34, 8.21, 0.87, -7.39, -14.03, -19.37, -18.12, 0.0], "expansion_along_the_normal_ang": [0.06, 0.2, 0.32, 0.42, 0.46, 0.42, 0.32, 0.22, 0.08, 0.02], "gap_on_the_mesh_eV": [0.0, 0.0, 0.0, 0.0, 0.0, 0.0, 0.0, 0.0, 0.0, 0.28], "shortest_distance_across_the_plane_ang": ["Ge–Ge 2.40", "Ge–Ge 2.37", "Ge–Ge 2.36", "Ge–Ge 2.37", "Ge–Ge 2.38", "Ge–Ge 2.37", "Ge–Ge 2.36", "Ge–Ge 2.37", "Ge–Ge 2.40", "Ge–Ge 2.47"]}, "at_the_highest_point_r2SCAN": {"on_the_coarser_mesh_mJ_per_m2": 1463, "nearest_inequivalent_atoms": [{"element": "Ge", "height_ang": -4.01, "neighbours_ang": "3 Ge at 2.475, 1 Ge at 2.523", "bader_charge_e": 0.01}, {"element": "Ge", "height_ang": -3.14, "neighbours_ang": "3 Ge at 2.475, 1 Ge at 2.503", "bader_charge_e": 0.02}, {"element": "Ge", "height_ang": -0.64, "neighbours_ang": "2 Ge at 2.378, 1 Ge at 2.503", "bader_charge_e": -0.04}], "cell_ang": [[4.014, 0.0, 0.0], [2.007, 3.476, 0.0], [-1.004, 1.738, 24.088]], "atoms_ang": ["Ge 2.007 1.159 0.206", "Ge 2.007 1.159 2.726", "Ge 4.014 2.317 3.593", "Ge 4.014 2.317 6.116", "Ge 2.007 3.476 6.986", "Ge 2.007 3.476 9.489", "Ge 3.011 1.738 10.764", "Ge 3.011 1.738 13.267", "Ge 1.004 2.897 14.137", "Ge 1.004 2.897 16.659", "Ge 3.011 4.056 17.527", "Ge 3.011 4.056 20.046", "Ge 3.011 1.738 20.912", "Ge 3.011 1.738 23.429"]}}, "energy_at_the_straight_path's_end_mJ_per_m2": {"r2SCAN": 62.8, "HSE06": 56.7, "PBEsol": 61.3, "LDA": 62.9}, "perfect_crystal_r2SCAN": {"space_group": "Fd-3m (227)", "unstrained_cell_to_which_the_indices_refer": {"a_ang": 5.677, "b_ang": 5.677, "c_ang": 5.677, "alpha": 90.0, "beta": 90.0, "gamma": 90.0}, "bulk_modulus_at_fixed_shape_and_sites_GPa": 72, "unstrained_gap_eV": 0.36, "stress_xx_yy_zz_GPa_tension_positive": [0.6, 0.6, 4.4], "atoms": [{"element": "Ge", "neighbours_ang": "3 Ge at 2.474, 1 Ge at 2.511", "bader_charge_e": 0.0}]}, "notes_on_the_results": {"doubts": ["In HSE06 the DFT code warned of gap_may_close. That is a numerical caution on a cell with little or no gap, and not a finding."]}, "run_times": ["r²SCAN relaxation of the perfect crystal, in the DFT code (2 atoms): 8 s on 8 vCPUs (AMD EPYC).", "a search of paths of slip on the learned potential PET-MAD (8 atoms): 23 s on 16 vCPUs (AMD EPYC).", "r²SCAN single points of the perfect crystal, in the DFT code (14 atoms): 78 s on 8 vCPUs (AMD EPYC 9755).", "r²SCAN relaxations and single points along a slip, in the DFT code, 2 runs (14 atoms): 148 to 772 s each on 16 vCPUs (AMD EPYC 9755).", "HSE06 single points on r²SCAN's structures, in the DFT code (14 atoms): 499 s on 16 vCPUs (AMD EPYC 9755).", "PBEsol search for the perfect crystal's volume, in the DFT code (2 atoms): 3 s on 8 vCPUs (AMD EPYC).", "PBEsol single points on r²SCAN's structures, in the DFT code (14 atoms): 62 s on 16 vCPUs (Intel Xeon 6975P-C).", "LDA search for the perfect crystal's volume, in the DFT code (2 atoms): 4 s on 8 vCPUs (AMD EPYC).", "LDA single points on r²SCAN's structures, in the DFT code (14 atoms): 60 s on 16 vCPUs (Intel Xeon 6975P-C)."]}